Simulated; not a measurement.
{"formula": "Sc2Ir3Si5", "space_group": "Ibam", "property": "Bader charges", "method": {"name": "r²SCAN, with Bader's analysis of the density", "program": "our DFT code", "known_error": "In our tests on over 100 crystals, our DFT code's and VASP's mean charges of an element differed by 0.01 e in the median, and by about 0.3 e at most, in perchlorates, where our DFT code's match a calculation with all the electrons."}, "notes": ["Sites are numbered by element in the order of the structure's list, and are given only where an element's atoms differ by 0.05 e or more.", "A Bader charge is not an oxidation state: in a salt it's usually smaller, and in an alloy it also counts how the atoms share the space.", "Our own script averages the atoms' charges, and gives any maximum of the density on a bond between two like atoms of a non-metal or metalloid to those atoms.", "Electrons between the atoms, as in an electride, count as an atom's unless the density has a maximum there.", "The values leave out spin–orbit coupling."], "structure": {"cell": {"a": 9.933, "b": 11.097, "c": 5.707}, "sites": [["Sc", "8j", 0.224, 0.3676, 0], ["Ir", "4a", 0, 0, 0.25], ["Ir", "8j", 0.1176, 0.6395, 0], ["Si", "4b", 0.5, 0, 0.25], ["Si", "8g", 0, 0.2268, 0.25], ["Si", "8j", 0.1566, 0.1043, 0]], "relaxed_in": "r²SCAN", "starting_structure": "a guess, made by putting other elements into another crystal's structure, and relaxing or resizing it with learned potentials"}, "values": {"mean_charges_e": {"Sc": 1.66, "Ir": -2.46, "Si": 0.81}, "charges_of_unlike_sites_e": {"Ir1": -1.83, "Ir2": -2.78, "Si1": 1.12, "Si2": 0.74, "Si3": 0.74}, "mean_basin_volumes_Å3": {"Sc": 11.2, "Ir": 25.0, "Si": 12.0}}, "ground_state": {"method": "r²SCAN", "program": "our DFT code", "energy_above_hull_meV_per_atom": 20, "magnetic_order": "none"}, "run_times": {"this_property": ["Our DFT code, r²SCAN single point with Bader charges (20 atoms, 320 k-points): 27 s on 16 vCPUs (AMD EPYC)."]}}